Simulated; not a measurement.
{"property": "energy of a planar fault in a random alloy", "host": "Cu", "host_structure": "fcc", "alloy": "Cu(1−x)Au(x) at x = 0.5", "fault": "midpoint of the slip by 1/6[1 1 -2] on (1 1 1)", "series": ["The midpoint of the slip by 1/6[1 1 -2] on (1 1 1) in fcc Cu(1−x)Au(x)"], "definition": "The energy is the excess over the same cell before it slips, for each unit of area. The midpoint lies at or near the top of the slip's barrier. It's the mean over six planes, each slipped in turn, with no atoms changing places, and so with no segregation. The alloy is taken as random, in the host's structure, and needn't be stable so.", "method": "r²SCAN, with plane waves and PAW, in a leaning periodic cell of 72 atoms with no vacuum, and one fault in its 13 Å. The cell is a special quasirandom one of our own making, with as many guests in each plane, annealed so that their pairs, and the changes in those on slipping, are near a random alloy's. Its volume and atoms were relaxed. After each slip the atoms and the cell's height relaxed again, with each atomic plane's centre held sideways. The plane waves faded out smoothly about a cutoff of 450 eV, with Gaussian smearing of 0.2 eV, and energies are taken to zero width. It was relaxed on 3×3×2 k-points, and its energy is on 6×6×4. The DFT code's search for lower electronic states ran on each final structure, on the coarser mesh, and included magnetic ones. PBEsol and RPBE repeated every slip as single points on r²SCAN's structures, at 360 and 360 eV. The structures were scaled by 0.997 for PBEsol and 1.027 for RPBE, which brings the pure host to that functional's own volume. There is no spin–orbit coupling, and no vibration or temperature. r²SCAN took 3 such cells, from different seeds, and the energy is their mean. The other methods took the first alone, and add r²SCAN's change from that to the mean. The details below are the first's.", "known_errors": "The energy of slip hasn't been checked against measurements. Denser k-meshes moved three metallic alloys' energies by about 2 mJ/m² or less, which is up to a third of a small one. Six pure metals in this short cell were within 3 mJ/m² of their own records, which is 16% for Ag. Dilute cells from different seeds can be alike, and then understate the error. ", "fault_energy_mJ_per_m2": {"r2SCAN": 107, "PBEsol": 125, "RPBE": 97.7}, "agreement": "The methods agree on the sign. They span 27.3, or 25% of their mean size.", "by_cell_r2SCAN_mJ_per_m2": [105, 111, 106], "by_slip_mJ_per_m2": {"r2SCAN": [73.2, 129, 106, 125, 103, 93.1], "PBEsol": [88.4, 151, 119, 141, 119, 115], "RPBE": [73.0, 114, 93.8, 110, 93.6, 87.5]}, "standard_deviation_of_single_slips_r2SCAN_mJ_per_m2": 20.6, "at_the_fault_r2SCAN": {"on_the_coarser_mesh_mJ_per_m2": 109, "expansion_along_the_normal_ang": 0.06, "bonds_across_a_plane": {"Au–Au": {"count": 8.8, "mean_ang": 2.885}, "Au–Cu": {"count": 16.8, "mean_ang": 2.8}, "Cu–Cu": {"count": 8.0, "mean_ang": 2.756}}}, "before_the_slip_r2SCAN": {"a_ang": 3.889, "a_over_the_host's": 1.0875, "bonds_in_the_cell": {"Au–Au": {"count": 108.0, "mean_ang": 2.845}, "Au–Cu": {"count": 216.0, "mean_ang": 2.74}, "Cu–Cu": {"count": 108.0, "mean_ang": 2.69}}, "mean_bader_charges_e": {"Cu": 0.26, "Au": -0.26}, "cell_ang": [[8.249, -4.763, 0.0], [0.0, 9.525, 0.0], [0.0, 0.0, 13.471]], "atoms_ang": ["Cu 1.309 0.755 1.221", "Au 2.542 3.015 1.099", "Au 4.199 0.791 0.985", "Au 5.407 3.386 1.037", "Cu 6.893 0.710 1.141", "Au -0.009 7.934 1.210", "Au 1.348 5.502 1.243", "Au 2.762 -1.560 1.082", "Cu 4.187 5.698 1.023", "Cu 5.550 -1.494 1.088", "Cu 6.957 -3.948 1.136", "Cu -0.098 3.122 1.210", "Cu 2.662 1.536 3.305", "Au 3.949 3.987 3.327", "Au 5.652 1.561 3.339", "Au 7.038 4.040 3.517", "Cu 0.004 6.401 3.378", "Cu 1.394 -0.685 3.492", "Au 2.609 6.403 3.589", "Au 4.054 -0.718 3.471", "Au 5.539 -3.086 3.139", "Cu 6.944 -0.779 3.254", "Cu 0.053 1.616 3.248", "Cu 1.263 3.880 3.338", "Cu 0.095 -0.067 5.692", "Au 1.370 2.243 5.474", "Cu 2.696 -0.076 5.702", "Au 4.109 2.306 5.578", "Au 5.463 -0.039 5.807", "Cu 6.982 2.423 5.662", "Au 0.045 4.897 5.444", "Cu 1.344 7.304 5.669", "Cu 2.713 4.757 5.665", "Cu 4.015 -2.337 5.721", "Au 5.397 4.802 5.608", "Au 6.848 -2.392 5.477", "Cu 1.445 0.692 7.801", "Au 2.816 3.033 7.920", "Cu 4.041 0.661 7.922", "Au 5.654 3.044 7.887", "Cu 6.888 0.765 7.860", "Cu 0.089 7.985 7.792", "Au 1.378 5.709 7.786", "Cu 2.775 -1.520 7.795", "Au 4.129 5.666 7.967", "Cu 5.422 -1.583 7.898", "Au 6.960 -4.034 7.868", "Au -0.026 3.213 7.795", "Cu 2.713 1.533 10.154", "Cu 4.221 4.002 10.142", "Au 5.272 1.536 10.141", "Cu 6.815 4.002 10.142", "Au -0.052 6.434 10.056", "Au 1.540 -0.831 10.033", "Cu 2.784 6.352 10.105", "Cu 4.107 -0.865 9.973", "Cu 5.486 -3.243 10.139", "Au 6.720 -0.853 10.078", "Au 0.035 1.530 10.124", "Au 1.495 3.961 10.148", "Au 0.144 -0.028 12.416", "Cu 1.420 2.312 12.327", "Cu 2.823 0.084 12.271", "Cu 4.023 2.356 12.295", "Cu 5.487 -0.003 12.328", "Au 6.773 2.393 12.346", "Au -0.009 4.733 12.431", "Cu 1.405 7.119 12.323", "Au 2.912 4.753 12.365", "Au 4.102 -2.262 12.207", "Cu 5.543 4.789 12.249", "Au 6.857 -2.437 12.492"]}, "run_times": ["r²SCAN relaxation of the perfect crystal, in the DFT code (1 atoms): 12 s on 8 vCPUs (AMD EPYC).", "r²SCAN relaxation and single point of the perfect alloy, in the DFT code, 3 runs (72 atoms): 699 to 958 s each on 16 vCPUs (AMD EPYC).", "r²SCAN relaxation and single point of the alloy, slipped on one plane, in the DFT code, 18 runs (72 atoms): 545 to 782 s each on 16 vCPUs (AMD EPYC).", "PBEsol search for the perfect crystal's volume, in the DFT code (1 atoms): 4 s on 8 vCPUs (AMD EPYC).", "PBEsol single points on r²SCAN's structures, in the DFT code, 7 runs (72 atoms): 176 to 224 s each on 16 vCPUs (AMD EPYC).", "RPBE search for the perfect crystal's volume, in the DFT code (1 atoms): 6 s on 8 vCPUs (AMD EPYC).", "RPBE single points on r²SCAN's structures, in the DFT code, 7 runs (72 atoms): 181 to 293 s each on 16 vCPUs (AMD EPYC)."]}